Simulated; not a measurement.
{"film": "amorphous In–Ga–Zn oxide (In:Ga:Zn = 5:1:3)", "defect": "one added F", "series": "Added F atoms in amorphous In–Ga–Zn oxide (In:Ga:Zn = 5:1:3), from site to site", "method": "Plane-wave PAW DFT in our DFT code, at the one k-point (¼, ¼, ¼) and at the film's own fixed lattice. r²SCAN found the structures, with the middle of a smooth cutoff at 330 eV in the searches and then at 540 eV. HSE06, DD-PBE0 and HISS are single points at those structures, at 510 eV. DD-PBE0 has 1/ε∞ = 0.255 of exact exchange, by the film's calculated ε∞, and HISS is a double range-separated hybrid. An even number of electrons was relaxed without spin, and then tested for a lower magnetic state in r²SCAN, but not in the hybrids. \"HSE06, relaxed\" is no single point, but has each structure converged again in HSE06. At each charge DFT relaxed starting structures about the site. Where a first round of those gave a form of the wanted sort, with an even number of electrons, a learned potential proposed more. The lowest form of that sort was taken, which needn't be the lowest in the cell. Where hops were searched, it then settled, step by step, into any lower minimum that it reaches with its charge kept, either over less than 0.2 eV or, if that minimum is no hop away, by a way no higher than its lowest hop. The film wasn't annealed about it. Only the ion F⁻ was searched, between the film's atoms or in the place of an O that it pushes out. The first starts lay within about 3.5 Å of the chosen O, and were followed wherever they relaxed to. A hop moves the defect by over 1.5 Å, or changes which anions are bonded to each other. It keeps its charge all the way, and in r²SCAN has a barrier back of at least 0.15 eV. Ways on which the charge leaves for a band weren't aimed at, and don't count. A move of under 2.5 Å counts only if the ion both loses a metal and gains one. Changing places with an O was hardly searched. A hop may only cross the void that it's in, and leaving that can take several times as much, so the lowest doesn't show how mobile it is. A hop's barrier is r²SCAN's highest saddle over the start, with no zero-point energy or correction for images. Where it has several, those within 0.1 eV of that one were tested too, and some lower ones, as where its prefactor is large. Its rate adds the waiting time over any of them that lengthens the wait by a quarter or more in some method. An untested one may still be the slowest. A rate is along that one way, and counts no time in any minimum but the start. A hop's end may fall further. A single hop may be undone, so these aren't the activation energies of diffusion. Climbing-image nudged elastic bands (NEBs) ran towards the likeliest neighbouring minima. A saddle was sought at each hump, and any that converged was relaxed down both sides, until saddles, or NEBs with no hump, joined the two ends, or a few rounds had run. The lowest hops found are given, with each sort of end in turn. Rates are from harmonic transition-state theory with quantum modes and no thermal expansion, times Skodje and Truhlar's tunnelling factor for a parabolic barrier. A prefactor is one saddle's rate divided by exp(−barrier/kT), so it includes the zero-point energy, which the barrier leaves out. Every method's rate has r²SCAN's prefactor, in which any other mode within 15 cm⁻¹ of zero counts as 15. The modes are the whole cell's, at the lower cutoff. Structures and charges are r²SCAN's. A way that was still unjoined after a few rounds of NEBs was dropped, unless those put it under every joined hop, in which case more were run. In, Ga and Zn count as bonded to O, F or N within 2.65, 2.35 and 2.5 Å, and to Cl within 0.35 more. Two anions are bonded within 2.1 Å, or 2.3 with Cl. A metal's count of O leaves out an added O₂. Its bond to O is broken or made if it passes that length by 0.15 Å on both sides.", "film's_making": "The film is modelled by 6 cubic, periodic and stoichiometric cells of 168 atoms, with no surface and no hydrogen of their own. A learned potential cooled each from a melt, at 10 K/ps from 1,900 to 700 K, at no pressure. 2 more of this film's cells were dropped for beginning to crystallise. r²SCAN relaxed the cells to zero pressure, though a cube keeps a shear stress of about 1 GPa, and aged them: it put a vacancy (neutral, and +2) or a proton at each O, or a hydride beside each metal atom, relaxed, undid that and relaxed again, and kept any form that was over 0.04 eV lower with no O–O or metal–metal bond. A wider search can still find lower ones. A sputtered or ALD film isn't made so, and its structure may differ.", "known_errors": "At 14 sites of seven such defects in two compositions, r²SCAN's search was repeated with about twice the starts and paths. Two, of F and Cl in an O's place, found lower starts and hadn't ended. Of the others' 14 lowest barriers, eight stayed within 0.05 eV, and six fell, by 3 to 23%, so a lower hop is often missed. Converged again in cells four times as large, in r²SCAN at the lower cutoff, 13 barriers moved by 0.06 eV (root mean square; 4% of their mean), and one of them by about 20%. Another, which moves 26 atoms, didn't converge there. At the same structures, 94 r²SCAN barriers, none of them O₂'s, differed in VASP by 0.05 eV (root mean square; 4% of their mean), and the oxide ion's by 9%. Against the RPA at the same structures, 131 barriers of F, Cl, N₂ and the oxide ion differed by 8% in r²SCAN, 4% in HSE06, 5% in DD-PBE0 and 14% in HISS (root mean squares, over their mean of 1.3 eV). These defects' prefactors weren't tested, and nor was the harmonic approximation.", "lab_check": "We know of no measured barrier or rate that is surely this defect's, so these values are unchecked.", "cell": {"atoms": "In40 Ga8 Zn24 O96", "side_Å": 12.89, "film's_density_g/cm³": 6.31}, "site": "cell 6, site 143, an O that was chosen at random, apart from its cell's others", "charges": [{"charge": "−1", "start": {"it_is": "a fluoride ion", "its_anions": [{"atom": "F", "its_metals_(and_how_many_O_each_has)": "In at 2.14 Å (5 O), Zn at 2.21 Å (4 O)", "Bader_charge_e": -0.81}]}, "search": "21 relaxations at neighbouring places, 32 NEBs and 22 saddles, some of which may be the same", "hops": [{"hop": "F moves to another place", "its_move_Å": 4.26, "its_metals": {"kept": "none", "lost": "InZn", "gained": "InZn2"}, "saddles_on_the_way": 1, "film's_change": {"furthest_move": "F by 4.26 Å", "move_over_0.5_Å": "1 F, 2 O and 1 Zn", "bonds_broken": "1 In–O and 3 Zn–O", "bonds_made": "1 Ga–O and 1 Zn–O"}, "saddle": {"its_unstable_mode_moves_most": "F", "its_anions": [{"atom": "F", "its_metals_(and_how_many_O_each_has)": "In at 2.12 Å (5 O), Zn at 2.42 Å (4 O), In at 2.63 Å (6 O)", "Bader_charge_e": -0.81}], "atoms_within_3.5_Å_of_the_moving_F_xyz": "F 0.00 0.00 0.00; In -0.37 0.30 -2.07; O 0.98 1.13 1.88; Zn 1.24 -0.80 1.92; O -1.48 -1.38 -1.50; Zn -2.41 -0.72 0.26; In 2.07 1.63 0.14; Zn -0.49 -2.60 -0.38; O 0.55 2.16 -1.48; O 1.05 -2.46 0.75; O -2.33 0.52 1.90; O 3.10 -0.62 -0.31; O -1.77 -2.35 1.23; In -0.89 2.19 2.28; O 1.56 -0.32 -2.93", "imaginary_wavenumber_cm⁻¹": 116}, "end": {"it_is": "a fluoride ion", "its_anions": [{"atom": "F", "its_metals_(and_how_many_O_each_has)": "Zn at 2.10 Å (4 O), Zn at 2.14 Å (5 O), In at 2.32 Å (5 O)", "Bader_charge_e": -0.81}]}, "end_over_the_start_eV": {"r²SCAN": -0.34, "HSE06": -0.39, "DD-PBE0": -0.39, "HISS": -0.39}, "barrier_eV": {"r²SCAN": 0.54, "HSE06": 0.58, "DD-PBE0": 0.58, "HISS": 0.66, "HSE06, relaxed": 0.59}, "barrier's_range_across_methods": {"eV": 0.12, "percent_of_their_mean": 21}, "zero-point_change_eV": -0.04, "rates": {"100 °C": {"prefactor_THz": 18.0, "log10_of_the_rate_per_second": {"r²SCAN": 6.0, "HSE06": 5.4, "DD-PBE0": 5.4, "HISS": 4.4, "HSE06, relaxed": 5.3}, "range_in_decades": 1.6}, "250 °C": {"prefactor_THz": 16.0, "log10_of_the_rate_per_second": {"r²SCAN": 8.0, "HSE06": 7.6, "DD-PBE0": 7.6, "HISS": 6.9, "HSE06, relaxed": 7.6}, "range_in_decades": 1.2}, "400 °C": {"prefactor_THz": 15.0, "log10_of_the_rate_per_second": {"r²SCAN": 9.2, "HSE06": 8.8, "DD-PBE0": 8.8, "HISS": 8.3, "HSE06, relaxed": 8.8}, "range_in_decades": 0.9}}, "notes": ["At the end, relaxing in HSE06 led to another structure, with a move of 0.6 Å, so that has no value."]}, {"hop": "F moves to another place", "its_move_Å": 4.59, "its_metals": {"kept": "none", "lost": "InZn", "gained": "In3Zn"}, "saddles_on_the_way": 1, "film's_change": {"furthest_move": "F by 4.59 Å", "move_over_0.5_Å": "1 F, 4 O, 1 In and 1 Zn", "bonds_broken": "4 In–O and 3 Zn–O", "bonds_made": "3 In–O, 1 Ga–O and 2 Zn–O"}, "saddle": {"its_unstable_mode_moves_most": "F", "its_anions": [{"atom": "F", "its_metals_(and_how_many_O_each_has)": "Zn at 1.95 Å (3 O), In at 2.05 Å (4 O), In at 2.16 Å (5 O)", "Bader_charge_e": -0.79}], "atoms_within_3.5_Å_of_the_moving_F_xyz": "F 0.00 0.00 0.00; Zn 1.27 1.45 -0.30; In -1.75 -0.31 1.02; In 0.11 -0.97 -1.93; O 1.77 -1.61 -0.81; O -0.81 1.29 2.04; O -1.88 -1.50 -0.94; O 1.23 0.91 -2.10; O 2.30 0.85 1.26; O -2.75 1.07 -0.12; In -1.65 2.75 0.62; In 1.17 0.78 2.95", "imaginary_wavenumber_cm⁻¹": 81}, "end": {"it_is": "a fluoride ion", "its_anions": [{"atom": "F", "its_metals_(and_how_many_O_each_has)": "In at 2.24 Å (5 O), Zn at 2.47 Å (5 O), In at 2.55 Å (5 O), In at 2.57 Å (5 O)", "Bader_charge_e": -0.83}]}, "end_over_the_start_eV": {"r²SCAN": -0.34, "HSE06": -0.49, "DD-PBE0": -0.49, "HISS": -0.64, "HSE06, relaxed": -0.5}, "barrier_eV": {"r²SCAN": 1.92, "HSE06": 1.88, "DD-PBE0": 1.88, "HISS": 1.76, "HSE06, relaxed": 1.91}, "barrier's_range_across_methods": {"eV": 0.16, "percent_of_their_mean": 9}, "zero-point_change_eV": 0.04, "rates": {"100 °C": {"prefactor_THz": 1.8, "log10_of_the_rate_per_second": {"r²SCAN": -13.6, "HSE06": -13.2, "DD-PBE0": -13.1, "HISS": -11.5, "HSE06, relaxed": -13.5}, "range_in_decades": 2.2}, "250 °C": {"prefactor_THz": 2.4, "log10_of_the_rate_per_second": {"r²SCAN": -6.1, "HSE06": -5.8, "DD-PBE0": -5.7, "HISS": -4.5, "HSE06, relaxed": -6.0}, "range_in_decades": 1.5}, "400 °C": {"prefactor_THz": 2.7, "log10_of_the_rate_per_second": {"r²SCAN": -1.9, "HSE06": -1.7, "DD-PBE0": -1.6, "HISS": -0.7, "HSE06, relaxed": -1.8}, "range_in_decades": 1.2}}}], "barriers_of_the_other_hops_that_were_found,_in_r²SCAN_at_the_lower_cutoff_eV": [1.96, 2.51], "notes": ["r²SCAN's search also met a minimum 0.34 eV under the start, with the defect 4.2 Å away and 4 of the atoms moved by over 0.5 Å."]}], "note_on_the_runs": "A run of rough relaxations has up to four, with the time of all and the steps of the longest.", "run_times": ["rough r²SCAN relaxations of a search, in our DFT code, 6 runs (169 atoms): 199 to 1,254 s each on 4 vCPUs (AMD EPYC, Intel Xeon).", "rough r²SCAN bands, with their saddles and descents, in our DFT code, 32 runs (169 atoms): 188 to 10,302 s each on 4 vCPUs (AMD EPYC, AMD EPYC 9755, Intel Xeon).", "r²SCAN saddle search and single point, in our DFT code, 2 runs (169 atoms): 201 to 352 s each on 8 vCPUs (AMD EPYC, AMD EPYC 9755).", "single points in HSE06, DD-PBE0, HISS, with the search for lower states, in our DFT code, 4 runs (169 atoms): 39 to 46 s each on one H100.", "HSE06 saddle search and single point, in our DFT code, 2 runs (169 atoms): 30 to 44 s each on one H100.", "r²SCAN relaxation and single point, in our DFT code, 2 runs (169 atoms): 214 to 719 s each on 8 vCPUs (AMD EPYC, Intel Xeon).", "HSE06 relaxation and single point, in our DFT code, 2 runs (169 atoms): 24 to 30 s each on one H100.", "the whole cell's rough r²SCAN force constants, by finite differences, in our DFT code, 3 runs (169 atoms): 223 to 247 s each on one H100."]}